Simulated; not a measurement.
{"formula": "Fr4TlF5", "space_group": "I4", "property": "electric field gradients and quadrupole couplings", "method": {"name": "r²SCAN", "program": "dft", "known_error": "In our tests on 74 crystals, 83 quadrupole couplings of various elements lay typically 10% from the measured ones, and within 25% four times in five, though small ones can be far off."}, "notes": ["The gradients are for atoms at rest. Vzz is the tensor's principal value of largest size. A site's number counts its element's sites in the structure's order.", "Spin–orbit coupling is left out, which can move the gradients at and beside Tl. In our tests it moved some heavy elements' by next to nothing, and Bi's in Bi₂Se₃ by over half.", "We haven't compared a gradient at Fr and Tl with measurement, so the known error doesn't cover it.", "The remaining notes are on the crystal's structure and ground state.", "Nearly all the compounds of Fr from which the hull is built are copies of like elements' compounds, so a missing competing phase is likelier than usual.", "Without spin–orbit coupling, the gap in r²SCAN of a halide of Tl or Pb is typically about 10% too narrow.", "With spin–orbit coupling a gap in r²SCAN is usually too narrow, so it needn't be nearer the real one than the gap without."], "values": {"sites": {"Fr": {"Vzz_1e21_V_per_m2": -10.1, "asymmetry": 0.7}, "Tl": {"Vzz_1e21_V_per_m2": -17.0, "asymmetry": 0.0}, "F1": {"Vzz_1e21_V_per_m2": 3.87, "asymmetry": 0.0, "Vzz_axis": "along c (towards a neighbouring Tl)"}, "F2": {"Vzz_1e21_V_per_m2": 1.43, "asymmetry": 0.17, "Vzz_axis": "at right angles to c (along its bonds to Fr and Tl)"}}}, "structure": {"cell": {"a": 9.475, "c": 6.174}, "sites": [["Fr", "8c", 0.0995, 0.2964, 0], ["Tl", "2a", 0, 0, 0.5155], ["F", "2a", 0, 0, 0.1322], ["F", "8c", 0.0925, 0.2843, 0.4976]], "relaxed_in": "r²SCAN", "starting_structure": "a guess, made by putting other elements into another crystal's structure, with its cell estimated from like compounds, by learned potentials and a fit to DFT's volumes"}, "ground_state": {"method": "r²SCAN", "program": "dft", "energy_above_hull_meV_per_atom": 13, "magnetic_order": "none"}, "notes_on_the_results": {"notes": ["By Löwdin's projections, F1's p orbital along the axis of Vzz holds 1.86 electrons, and the two across it 1.94 each on average; F2's p orbital along the axis of Vzz holds 1.91 electrons, and the two across it 1.95 each on average. These counts move charge from anions to cations, so they compare only between sites with like neighbours, and to about 0.03 electron. In our tests an imbalance of under 0.2 electron followed the gradient poorly."]}, "run_times": {"this_property": ["r²SCAN single point with electric field gradients (10 atoms, 160 k-points): 59 s on 4 vCPUs (Intel Xeon).", "r²SCAN single point (10 atoms, 160 k-points): 32 s on 4 vCPUs (Intel Xeon).", "Together these used 6.1 vCPU-minutes."]}}